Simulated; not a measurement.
{"formula": "Sr2Nb2O7", "space_group": "Cmcm", "property": "effective masses", "method": {"name": "r²SCAN without spin–orbit coupling or phonons, as the bare bands' conductivity masses, averaged over each edge's carriers at 300 K", "program": "The DFT code and BoltzTraP2 26.3.1", "known_error": "We have no test on bands as narrow as its holes', whose masses depend strongly on the functional, and whose real carriers often hop as small polarons, while in our tests the electrons' masses of 12 semiconductors were 8% off HSE06's."}, "notes": ["A carrier's mass is the harmonic mean over directions.", "The distance to the next band is the least at one k-point, among the states within 0.1 eV of the edge.", "Coordinates of k are in the reciprocal axes of the conventional cell.", "The remaining notes are on the crystal's structure and ground state.", "The gap in r²SCAN is typically 20 to 30% too narrow, by our tests."], "structure": {"cell": {"a": 3.968, "b": 27.192, "c": 5.706}, "sites": [["Sr", "4c", 0, 0.2881, 0.25], ["Sr", "4c", 0, 0.5528, 0.25], ["Nb", "4c", 0, 0.1608, 0.25], ["Nb", "4c", 0, 0.9444, 0.25], ["O", "4a", 0, 0, 0], ["O", "4c", 0, 0.4528, 0.25], ["O", "4c", 0, 0.6504, 0.25], ["O", "8f", 0, 0.0997, 0.0071], ["O", "8f", 0, 0.2072, 0.0117]], "relaxed_in": "r²SCAN", "starting_structure": "a guess, made by putting other elements into another crystal's structure, and relaxing or resizing it with learned potentials"}, "values": {"electron_mass_mₑ": 0.83, "electron_masses_by_direction_mₑ": {"along a": 0.43, "along c": 1.3, "along b": 1.9}, "electron_density_of_states_mass_mₑ": 0.89, "effective_density_of_conduction_states_at_300_K_per_cm3": 2.1e+19, "conduction_bottom_at": "Γ", "distance_to_the_next_conduction_band_eV": 0.27, "hole_mass_mₑ": 3.5, "hole_masses_by_direction_mₑ": {"along c": 1.3, "along a": 33, "along b": 41}, "hole_density_of_states_mass_mₑ": 8.4, "effective_density_of_valence_states_at_300_K_per_cm3": 6.1e+20, "valence_top_at": "near k = (0.35, 0, 0)", "distance_to_the_next_valence_band_eV": 0.01}, "ground_state": {"method": "r²SCAN", "program": "dft", "energy_above_hull_meV_per_atom": 6, "magnetic_order": "none"}, "notes_on_the_results": {"notes": ["The remaining notes are on the crystal's structure and ground state.", "The crystal lies 6 meV per atom above another structure of this formula, in space group Pna2_1."]}, "run_times": {"this_property": ["r²SCAN single point with band energies, 5 runs (22 atoms, 40 k-points): from 9 s (bands at 38 k-points) to 19 s (bands at 320 k-points) on 16 vCPUs (AMD EPYC), summing to 71 s.", "r²SCAN single point with band energies (22 atoms, 40 k-points, bands at 1 k-point): 18 s on 4 vCPUs (Intel Xeon).", "BoltzTraP2, band interpolation and Boltzmann transport (22 atoms, 8 bands, 247 irreducible k-points): 9 s on 4 vCPUs (AMD EPYC).", "Together these used 21 vCPU-minutes."]}}